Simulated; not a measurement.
{"formula": "FrAuGa", "space_group": "Cmce", "property": "orbital make-up of the electronic states", "method": {"name": "r²SCAN, with Löwdin's projections of the states", "program": "our DFT code", "known_error": "In our tests on 61 crystals, our DFT code and VASP agreed within 0.05 eV on a centre and 1 point on a share nine times in ten, but another choice of orbitals often changes a share by 10 to 60% of itself, and typically moves a centre by 0.1 eV, or by 0.3 for an early metal's d and 0.7 for a metal's p."}, "notes": ["Our DFT code projects the states on free atoms' orbitals, made orthogonal by Löwdin's method, and our own script averages over energy, so counts and shares are approximate.", "A shell's centre is the mean energy of the middle 80% of its filled states, over all its element's atoms, and its marks are the means around their 10% and 90% points. Its count includes its share of the bonds, so a formally empty shell has one too.", "Energies are from the Fermi level, and states are counted down to −12 eV, or −17 for Ga 4s and Ga 4p. A shell may have gaps between its marks, so its centre is a mean and needn't be a level. Weight in a distant band can pull a mark far out, and the centre too.", "Densities of states are of both spins, and are converged to about 5%, except beside narrow peaks and in dips. Those at the Fermi level are averaged over about 0.1 eV, so beside a steep edge they take in its tail.", "The empty d shell of Fr isn't projected on, though those of Ca, Sr and Ba are. So the other atoms' figures take in part of that weight, and can read up to about a fifth higher than they would beside one of those three.", "The rest of the states lies in shells that aren't named, such as most elements' outer s, or in no orbital, as between the atoms. Most metals' empty p shells aren't projected on, so their neighbours' counts and shares take in part of that weight.", "These states are calculated without spin–orbit coupling, which would split Au 5d.", "The remaining notes are on the crystal's structure and ground state.", "Nearly all the compounds of Fr from which the hull is built are copies of like elements' compounds, so a missing competing phase is likelier than usual."], "caution": "The crystal's structure or ground state is in some doubt; see the notes after the results.", "structure": {"cell": {"a": 12.272, "b": 8.457, "c": 8.446}, "sites": [["Fr", "8d", 0.1806, 0, 0], ["Au", "8f", 0, 0.1887, 0.3118], ["Ga", "8f", 0, 0.1038, 0.6043]], "relaxed_in": "r²SCAN", "starting_structure": "a guess, made by putting other elements into another crystal's structure, with its cell estimated from like compounds, by learned potentials and a fit to DFT's volumes"}, "values": {"filled_shells": {"Au 5d": {"electrons_per_atom": 9.7, "centre_eV": -4.52, "lower_mark_eV": -5.6, "upper_mark_eV": -4.0}, "Ga 4s": {"electrons_per_atom": 1.4, "centre_eV": -6.35, "lower_mark_eV": -9.2, "upper_mark_eV": -1.9}, "Ga 4p": {"electrons_per_atom": 2.5, "centre_eV": -2.6, "lower_mark_eV": -7.2, "upper_mark_eV": -0.4}}, "states_at_the_fermi_level_per_eV_per_atom": 0.033, "mean_states_per_eV_per_atom_in_ranges_from_the_fermi_level": {"−1.5 to 0 eV": 0.36, "−0.3 to 0 eV": 0.19, "0 to 0.3 eV": 0.08, "0 to 1.5 eV": 0.41}, "shares_at_the_fermi_level_percent": {"Ga 4p": 69, "Au 5d": 6, "the rest": 25}, "states_at_the_fermi_level_per_eV_per_atom_of_its_element": {"Au 5d": 0.006, "Ga 4s": 0.0, "Ga 4p": 0.068}}, "ground_state": {"method": "r²SCAN", "program": "our DFT code", "energy_above_hull_meV_per_atom": 0, "magnetic_order": "none"}, "notes_on_the_results": {"notes": ["Within 1.5 eV of the Fermi level the density of states, per eV and atom and averaged over about 0.1 eV, is highest (0.75) at −0.40 eV. It stays above half of that from −0.68 to −0.23 eV. Within 1.5 eV of the Fermi level it is lowest (0.024) at +0.05 eV.", "The remaining notes are on the crystal's structure and ground state.", "The ground state's bands, in r²SCAN, touch or overlap only slightly, and that functional can close a real gap."]}, "run_times": {"this_property": ["Our DFT code, r²SCAN single point with density of states (12 atoms, 5×5×5 k-mesh, 800-point k-mesh for the density of states): 1.7 min on 16 vCPUs (Intel Xeon)."]}}